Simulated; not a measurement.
{"formula": "CaLa5P6", "space_group": "C2/m", "property": "plasma frequency and Fermi velocity", "method": {"name": "r²SCAN+rVV10", "program": "The DFT code and BoltzTraP2 26.3.1", "known_error": "In our tests on 28 metals, its plasma frequencies missed the measured ones by 13% in the median and were mostly too high, most of all in the magnets Fe and FeSn, at 1.7 and 2.6 times the measured."}, "notes": ["BoltzTraP2 interpolated the bands from 553 irreducible k-points. The sums over the Fermi surface are at 300 K, without spin–orbit coupling. The plasma frequency is Drude's, unscreened. All electrons are taken to have one mean free path λ, which isn't calculated. Correlations that make electrons heavier are left out."], "structure": {"cell": {"a": 7.376, "b": 12.787, "c": 7.371, "beta": 109.5}, "sites": [["Ca", "2a", 0, 0, 0], ["La", "2d", 0, 0.5, 0.5], ["La", "4g", 0, 0.3333, 0], ["La", "4h", 0, 0.1658, 0.5], ["P", "4i", 0.2523, 0, 0.7488], ["P", "8j", 0.2485, 0.332, 0.7497]], "relaxed_in": "r²SCAN+rVV10", "starting_structure": "a guess, made by putting other elements into a known structure and scaling its cell"}, "values": {"plasma_frequency_eV": 2.42, "rms_fermi_velocity_1e5_m_per_s": 3.04, "resistivity_times_mean_free_path_1e-16_ohm_m2": 28.1, "lowest_plasma_frequency_eV": 2.33, "highest_plasma_frequency_eV": 2.56, "resistivity_times_mean_free_path_along_best_axis_1e-16_ohm_m2": 24.8, "resistivity_times_mean_free_path_along_worst_axis_1e-16_ohm_m2": 30.8}, "ground_state": {"method": "r²SCAN+rVV10", "program": "dft", "energy_above_hull_meV_per_atom": 66, "magnetic_order": "none"}, "notes_on_the_results": {"notes": ["The plasma frequency is 2.56 eV at 13° from [10−1], 2.36 at 13° from [101] and 2.33 along b, with a root mean square of 2.42. On their own k-mesh, these sums have 0.66 states per eV and atom at the Fermi level.", "The resistivity times λ is 24.8 × 10⁻¹⁶ Ω m² at 14° from [10−1], 29.5 at 13° from [101] and 30.8 along b, with a harmonic mean of 28.1."]}, "run_times": {"this_property": ["r²SCAN+rVV10 single point with band energies, 5 runs (12 atoms, 135 k-points): from 18 s (bands at 88 k-points) to 41 s (bands at 553 k-points) on 16 vCPUs (AMD EPYC), summing to 2.2 min.", "BoltzTraP2, band interpolation and Boltzmann transport, 3 runs (12 atoms, 6 bands): from 2 s (205 irreducible k-points) to 3 s (553 irreducible k-points) on 4 vCPUs (AMD EPYC), summing to 8 s.", "Together these used 35 vCPU-minutes."]}}